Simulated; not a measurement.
{"material": "amorphous Si₈₅Sc₉Ta₆ oxynitride with 18% N", "family": "silicate, aluminate and oxynitride glasses", "design": {"Al": 0, "Mg": 0, "Sr": 0, "La": 0, "Y": 0, "Sc": 9, "Ta": 6, "Ti": 0, "nitrogen": 18}, "nominal_atomic_percent": {"Si": 30.13, "Sc": 3.19, "Ta": 2.13, "O": 52.93, "N": 11.62}, "method": "One small cell of this glass, which a learned potential quenched from the melt. r²SCAN in the DFT code relaxed the atoms without spin, in a cell whose volume the potential had set, and HSE06 was run on the result. A gap lies between a cell's highest filled and lowest empty levels at Γ, so tail and defect states count. The formation energy is from the elements' crystals and O₂ and N₂ molecules, with no correction. The quench is many orders of magnitude faster than any real melt's, and the glass has no hydrogen or pores, so a deposited film may be denser or lighter. This composition may crystallise, unmix or lose nitrogen when it is really melted.", "check_against_measurements": "None of these values has been checked against measurements.", "atoms_in_the_cell": {"N": 9, "O": 42, "Sc": 3, "Si": 23, "Ta": 2}, "shows_crystalline_order": false, "formation_energy_ev_per_atom": -2.587, "r2scan_gap_ev": 2.297, "hse06_gap_ev": 3.309, "relaxation": {"converged": true, "steps": 8, "energy_change_ev": -0.176, "largest_force_left_ev_per_angstrom": 0.055}, "structure_from_the_learned_potential": {"cubic_cell_side_angstrom": 10.311, "positions_angstrom": {"N": [[4.917, 8.545, 5.764], [9.711, 3.113, 8.906], [2.938, 10.037, 7.581], [1.448, 3.304, 3.807], [6.569, 8.696, 3.144], [6.993, 3.424, 3.442], [7.873, 9.403, 6.701], [1.762, 2.797, 0.913], [10.293, 0.47, 7.599]], "O": [[8.006, 0.661, 2.907], [9.172, 8.629, 8.883], [4.971, 3.321, 5.364], [3.992, 9.14, 3.183], [3.143, 0.577, 10.198], [7.428, 9.501, 0.688], [5.171, 6.771, 3.608], [7.449, 3.907, 6.071], [5.809, 0.879, 1.802], [0.758, 6.413, 1.139], [4.128, 0.683, 5.199], [6.787, 6.404, 6.429], [9.71, 9.958, 4.465], [9.722, 8.471, 1.014], [0.037, 7.576, 3.597], [5.604, 0.025, 7.415], [1.704, 8.85, 2.059], [8.635, 5.358, 7.836], [0.634, 5.351, 8.836], [0.22, 4.105, 6.347], [1.867, 2.043, 8.578], [1.87, 1.755, 5.999], [9.375, 4.697, 4.116], [7.791, 1.384, 8.072], [0.07, 1.331, 2.457], [6.088, 4.477, 8.275], [8.99, 4.059, 1.581], [10.288, 8.27, 6.339], [9.344, 0.666, 10.07], [5.911, 7.114, 1.0], [9.405, 2.211, 4.741], [1.594, 8.689, 9.417], [5.985, 3.908, 0.561], [1.86, 9.172, 4.647], [4.097, 8.505, 9.817], [6.172, 7.634, 8.757], [3.973, 3.139, 9.532], [4.42, 5.806, 9.686], [6.893, 1.467, 5.522], [4.141, 3.017, 2.759], [7.615, 6.032, 2.697], [2.502, 0.977, 2.999]], "Sc": [[0.204, 4.104, 0.337], [0.428, 7.212, 9.567], [3.27, 2.428, 4.709]], "Si": [[9.481, 9.308, 7.328], [0.066, 3.568, 4.769], [2.7, 2.152, 9.96], [0.314, 8.687, 4.782], [6.929, 10.041, 2.168], [0.506, 7.744, 2.035], [6.512, 3.036, 5.097], [4.231, 10.049, 6.441], [9.984, 4.394, 7.855], [7.192, 5.003, 7.201], [9.333, 1.525, 8.65], [5.089, 4.313, 9.552], [2.955, 9.539, 9.272], [1.459, 2.217, 2.49], [9.37, 1.005, 3.668], [6.403, 7.057, 2.534], [1.662, 0.976, 7.358], [8.279, 4.549, 2.938], [2.499, 9.677, 3.217], [8.889, 9.471, 0.032], [5.098, 7.27, 9.947], [5.091, 8.369, 4.047], [7.064, 0.63, 6.868]], "Ta": [[6.406, 8.132, 6.98], [5.747, 2.764, 2.07]]}}, "structure_relaxed_by_dft": {"cubic_cell_side_angstrom": 10.311, "positions_angstrom": {"N": [[4.934, 8.543, 5.757], [9.741, 3.123, 8.932], [2.954, 10.063, 7.577], [1.41, 3.298, 3.766], [6.545, 8.703, 3.099], [6.958, 3.45, 3.469], [7.886, 9.416, 6.735], [1.714, 2.757, 0.893], [10.31, 0.486, 7.593]], "O": [[7.989, 0.706, 2.881], [9.201, 8.625, 8.883], [4.924, 3.329, 5.383], [3.961, 9.078, 3.204], [3.129, 0.577, 10.187], [7.447, 9.513, 0.675], [5.214, 6.747, 3.606], [7.415, 3.873, 6.118], [5.775, 0.883, 1.793], [0.74, 6.416, 1.15], [4.151, 0.683, 5.179], [6.814, 6.39, 6.42], [9.606, 9.929, 4.51], [9.745, 8.479, 1.004], [0.024, 7.583, 3.597], [5.616, 0.009, 7.403], [1.707, 8.845, 2.07], [8.634, 5.334, 7.842], [0.629, 5.363, 8.843], [0.232, 4.066, 6.355], [1.902, 2.071, 8.53], [1.862, 1.736, 5.955], [9.361, 4.708, 4.158], [7.808, 1.42, 8.079], [0.105, 1.221, 2.488], [6.062, 4.503, 8.289], [8.989, 4.021, 1.623], [0.002, 8.273, 6.348], [9.38, 0.677, 10.076], [5.926, 7.089, 0.981], [9.402, 2.202, 4.726], [1.632, 8.663, 9.397], [5.978, 3.963, 0.563], [1.802, 9.23, 4.634], [4.125, 8.532, 9.83], [6.149, 7.61, 8.721], [3.967, 3.143, 9.567], [4.373, 5.823, 9.691], [6.849, 1.47, 5.533], [4.199, 3.037, 2.749], [7.64, 6.033, 2.68], [2.545, 0.98, 2.969]], "Sc": [[0.195, 4.105, 0.377], [0.447, 7.209, 9.591], [3.264, 2.429, 4.695]], "Si": [[9.506, 9.323, 7.325], [0.066, 3.555, 4.77], [2.679, 2.149, 9.946], [0.281, 8.698, 4.778], [6.913, 10.074, 2.14], [0.512, 7.752, 2.048], [6.459, 3.039, 5.114], [4.241, 10.064, 6.432], [10.007, 4.392, 7.861], [7.188, 4.985, 7.224], [9.36, 1.539, 8.662], [5.06, 4.335, 9.569], [2.978, 9.543, 9.261], [1.443, 2.187, 2.486], [9.358, 0.983, 3.676], [6.422, 7.053, 2.521], [1.683, 0.996, 7.326], [8.281, 4.541, 2.974], [2.496, 9.689, 3.22], [8.921, 9.481, 0.031], [5.093, 7.266, 9.936], [5.095, 8.338, 4.038], [7.067, 0.641, 6.884]], "Ta": [[6.423, 8.113, 6.948], [5.782, 2.787, 2.046]]}}, "run_times": ["a learned potential's quench at 7 K/ps in LAMMPS, 4 melts to a run, 4 runs (400 to 403 atoms): 4,256 to 4,363 s each on 4 vCPUs (AMD EPYC).", "a learned potential's quench of 6 small cells in LAMMPS (79 atoms): 202 s on 4 vCPUs (AMD EPYC).", "r²SCAN relaxation, 6 runs (79 to 82 atoms): 43 to 131 s each on 16 vCPUs (AMD EPYC, Intel Xeon).", "r²SCAN single point, 6 runs (79 to 82 atoms): 9 to 15 s each on 16 vCPUs (AMD EPYC, Intel Xeon).", "HSE06 single point, 6 runs (79 to 82 atoms): 13 to 27 s each on 16 vCPUs (AMD EPYC, Intel Xeon)."]}